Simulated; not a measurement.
{"material": "Pnma Ni₃B(011) on Fd-3m La₂Hf₂O₇(110)", "family": "metals on semiconductors and insulators", "design": {"substrate": "La2Hf2O7", "film": "Ni3B", "fit": 1}, "method": "One abrupt interface between two stoichiometric slabs in vacuum, at 0 K, with the film strained to the substrate. Indices are on the axes of each space group's standard setting. Each crystal was relaxed beforehand in r²SCAN+rVV10 in VASP. The learned potential PET-MAD ranked its faces and endings, and with D3 chose the arrangement, and but for magnetic metals and some other magnets set the film's thinning and inner displacements and each slab's far face, which DFT holds as they are. r²SCAN+rVV10 in our DFT code (PAW, 480 eV, dipole correction) relaxed up to 6 Å on each side of the interface, and the same atoms of each slab alone, for up to three pairs of endings. The values are those of the pair with the highest work of separation less the cost of its two cuts, which is the potential's less what the bare slabs gain in DFT. Band edges are those of the unstrained bulk crystals in HSE06, plus any spin–orbit shift from r²SCAN in VASP, lined up by the atoms' potentials in each slab's middle, and followed to the interface along any field there.", "check_against_measurements": {"summary": "The barriers were compared with published measurements on 249 pairs, whatever face was measured and with a pair's two barriers related by its measured gap, and were 0.45 eV off for electrons and 0.53 for holes (root mean square), with the largest misses on wide gaps. Their differences between two substrates under one metal beat predicting none, though for electrons only narrowly without the gaps of over 5 eV, but those between two metals on one substrate didn't: they were 0.44 eV off against 0.38, though 70% of those measured at 0.2 eV or more had the right sign. The works were compared with those of 62 pairs, mostly from liquid drops on ceramics or glass and then raised by 28% (the median by which the solid metals' calculated surface energies exceed their liquids' measured surface tensions), and were 0.76 J/m² too high on average, most of all on nitrides, SiC and diamond, and their differences were worse than predicting none (1.04 against 0.54 J/m²). The dipole is unchecked. Where two metals' barriers were calculated to differ by 0.65 eV or more, the measured difference was typically a third of that, so a ranking of metals is the calculation's, and may not hold in real contacts. The 25 electron barriers that were calculated at 0.6 eV or less, with 1.5 eV or more for holes, were 0.5 eV too low on average. About a fifth of the library was added after this comparison: most of its magnets, ordered alloys and semimetals, every crystal of over 24 atoms, and those with Pr, Nd or a noble gas. Eleven electron barriers with those metals, seven of them Cr's, were then 0.77 eV off, or 0.43 without Cr on BN, which was 2.2 eV too low. Three more were stopped unfinished.", "properties": {"electron barrier": {"bar": "missed, with an error in a change of substrate of 0.63 eV, against a bar of 0.40 and 1.31 for predicting no change", "least_change_taken_as_resolved": "0.65 eV"}, "hole barrier": {"bar": "missed, with an error in a change of substrate of 0.80 eV, against a bar of 0.40 and 1.71 for predicting no change", "least_change_taken_as_resolved": "0.8 eV"}}, "failed": {"a barrier's change between two metals on one substrate": "an error of 0.44 eV, against a bar of 0.40 and 0.38 for predicting no change", "work of separation": "an error in a change of 1.04 J/m², against a bar of 0.45 and 0.54 for predicting no change"}}, "known_limit": "Against measurements of liquid metals on crystals with a gap, this method's works of separation did worse than predicting no change. They are those of ideal, clean faces, and can be many times the measured ones, above all on diamond, SiC and nitrides. Our DFT code often warns that a k-mesh, which is shifted off Γ, lacks the crystal's symmetry. For 107 bulk crystals with that warning, the HSE06 gaps were within 0.1 eV of VASP's. Its effect on the slabs is untested.", "warnings": ["Nothing tests how far the two crystals would react in time, or whether this interface could be grown. Other faces, endings or oxygen contents can give very different values."], "caution": "Some of these results are doubtful; see the notes after them.", "substrate": {"formula": "La2Hf2O7", "space_group": "Fd-3m", "lattice_lengths_A": [10.736, 10.736, 10.736], "face": "(110)", "cells_in_the_ending": 1, "outer_planes_before_relaxing": "O₂, LaHf at 0.3 Å, O₂ at 0.7 Å, La₂Hf₂O₆ at 2.2 Å (the cut goes through a plane of O₄, and leaves it partly filled, with O₂)", "on_the_relaxed_bare_face": "each element's outermost atom lies at a depth of 0.0 Å for O, 0.2 Å for La and 0.3 Å for Hf", "hse06_gap_eV": 5.9, "r2scan_rvv10_gap_without_spin_orbit_coupling_eV": 4.76, "spin_orbit_coupling_included": true, "bare_ionisation_energy_eV": 6.66, "bare_electron_affinity_eV": 0.76}, "film": {"formula": "Ni3B", "space_group": "Pnma", "lattice_lengths_A": [5.139, 6.54, 4.328], "face": "(011)", "cells_in_the_ending": 1, "outer_planes_before_relaxing": "Ni₂, Ni₂ at 0.3 Å, B₂ at 0.7 Å, Ni₂ at 1.0 Å", "on_the_relaxed_bare_face": "each element's outermost atom lies at a depth of 0.0 Å for Ni and 0.4 Å for B", "note": "The lattice lengths are the unstrained crystal's, and the bare levels the strained film's.", "bare_work_function_eV": 4.91}, "fit": "2 cells of Ni₃B(011) on 1 of La₂Hf₂O₇(110), with [01-1] along [1-10], in 81.5 Å² and 238 atoms; the film is strained by +4.5% and −3.2% in the plane and −0.9% along its normal", "values": {"electron_barrier_eV": 2.46, "hole_barrier_eV": 3.45, "work_of_separation_J_per_m2": 1.23, "shortest_distance_across_A": 1.93, "interface_dipole_eV": 1.69}, "standard_errors": {}, "definitions": {"electron_barrier_eV": "The substrate's conduction edge less the Fermi level.", "hole_barrier_eV": "The Fermi level less the substrate's valence edge.", "work_of_separation_J_per_m2": "The energy to part the interface into two relaxed slabs, with the film still strained.", "shortest_distance_across_A": "The shortest distance between an atom of the substrate and one of the film.", "interface_dipole_eV": "How far joining raises the film's levels against the substrate's, from where a common vacuum level puts them."}, "search": ["the learned potential PET-MAD, with D3's dispersion, relaxed 32 placings of 3 pairs of endings, and has a work of separation of 1.28 J/m² for this one", "La₂Hf₂O₇ ends, before relaxing and in one cell of its face, in O₂, LaHf at 0.3 Å, O₂ at 0.7 Å, La₂Hf₂O₆ at 2.2 Å (the cut goes through a plane of O₄, and leaves it partly filled, with O₂)", "Ni₃B ends, before relaxing and in one cell of its face, in Ni₂, Ni₂ at 0.3 Å, B₂ at 0.7 Å, Ni₂ at 1.0 Å"], "other_endings": ["in the same DFT with Ni₃B ending in Ni₂, B₂ at 0.3 Å, Ni₂ at 0.7 Å, Ni₂ at 1.4 Å, which ranks 0.08 J/m² behind: electron barrier 2.31 eV, hole barrier 3.59 eV, dipole +1.41 eV and work of separation 1.41 J/m², with a bare work function of 4.49 eV for Ni₃B and Ni–O nearest across (its joined cell's furthest atom, of B, moved 0.64 Å)", "in the same DFT with Ni₃B ending in Ni, Ni at 0.9 Å, Ni₂ at 1.2 Å, B₂ at 1.6 Å (the cut goes through a plane of Ni₂, and leaves it partly filled, with Ni), which ranks 0.21 J/m² behind: electron barrier 2.40 eV, hole barrier 3.51 eV, dipole +1.40 eV and work of separation 1.31 J/m², with a bare work function of 4.55 eV for Ni₃B and Ni–O nearest across (its joined cell's furthest atom, of O, moved 0.50 Å)"], "bonding": "shortest distance across 1.93 Å (Ni–O, the film's atom first); contacts within 1.17 times their covalent radii and 0.7 Å of both atoms' shortest: Ni–O 6.1 per nm² at 1.93–2.15 Å, Ni–Hf 1.2 per nm² at 2.72 Å, Ni–La 1.2 per nm² at 2.84 Å, B–Hf 1.2 per nm² at 2.88 Å, B–La 1.2 per nm² at 3.09 Å", "structure": {"cell_A": [[7.592, 0.0, 0.0], [0.0, 10.736, 0.0], [0.0, 0.0, 48.0]], "symbols": "O O La Hf O O La La Hf Hf O O O O O O O O O O La La Hf Hf O O O O La La Hf Hf O O O O O O O O O O La La Hf Hf O O O O La La Hf Hf O O O O O O O O O O La La Hf Hf O O O O La La Hf Hf O O O O O O O O O O La La Hf Hf O O O O La La Hf Hf O O O O O O O O La Hf O O Ni Ni Ni Ni B B Ni Ni Ni Ni B B Ni Ni Ni Ni Ni Ni Ni Ni B B Ni Ni Ni Ni B B Ni Ni Ni Ni Ni Ni Ni Ni B B Ni Ni Ni Ni B B Ni Ni Ni Ni Ni Ni Ni Ni B B Ni Ni Ni Ni B B Ni Ni Ni Ni Ni Ni Ni Ni B B Ni Ni Ni Ni B B Ni Ni Ni Ni Ni Ni Ni Ni B B Ni Ni Ni Ni B B Ni Ni Ni Ni Ni Ni Ni Ni B B Ni Ni Ni Ni B B Ni Ni Ni Ni Ni Ni Ni Ni B B Ni Ni Ni Ni B B Ni Ni Ni Ni", "substrate_atoms": 110, "positions_from_the_learned_potential_A": [[5.9, 8.11, 7.14], [1.69, 8.11, 7.14], [3.79, 9.57, 7.35], [7.59, 9.23, 7.48], [1.48, 0.01, 7.7], [6.12, 0.01, 7.7], [1.92, 6.7, 9.11], [5.67, 6.7, 9.11], [1.8, 1.2, 9.3], [5.79, 1.2, 9.3], [3.79, 8.3, 9.16], [0.0, 5.51, 9.25], [0.0, 2.12, 9.23], [3.8, 0.72, 8.98], [0.0, 8.55, 9.29], [3.8, 5.18, 9.22], [1.58, 10.7, 10.8], [2.26, 2.7, 10.66], [5.34, 2.7, 10.66], [6.01, 10.7, 10.8], [7.59, 4.04, 10.96], [3.8, 9.26, 11.21], [7.59, 9.32, 11.19], [3.79, 4.1, 10.99], [6.01, 8.07, 11.47], [5.35, 5.36, 11.49], [2.24, 5.36, 11.49], [1.58, 8.07, 11.48], [5.69, 1.34, 13.01], [1.9, 1.34, 13.01], [5.69, 6.71, 13.01], [1.9, 6.71, 13.01], [7.59, 2.68, 13.01], [3.8, 10.74, 13.01], [3.8, 7.57, 13.01], [0.0, 5.85, 13.01], [3.8, 3.16, 13.01], [0.0, 10.26, 13.01], [5.35, 5.37, 14.57], [6.03, 8.05, 14.57], [1.56, 8.05, 14.57], [2.24, 5.37, 14.57], [3.8, 9.39, 14.91], [0.0, 4.03, 14.91], [3.8, 4.03, 14.91], [0.0, 9.39, 14.91], [2.24, 2.68, 15.25], [1.56, 10.74, 15.25], [6.03, 10.74, 15.25], [5.35, 2.68, 15.25], [1.9, 6.71, 16.81], [5.69, 6.71, 16.81], [1.9, 1.34, 16.81], [5.69, 1.34, 16.81], [3.8, 8.05, 16.81], [0.0, 5.37, 16.81], [0.0, 2.2, 16.81], [3.8, 0.48, 16.81], [0.0, 8.53, 16.81], [3.8, 4.89, 16.81], [1.56, 0.0, 18.36], [2.24, 2.68, 18.36], [5.35, 2.68, 18.36], [6.03, 0.0, 18.36], [0.0, 4.03, 18.7], [3.8, 9.39, 18.7], [0.0, 9.39, 18.7], [3.8, 4.03, 18.7], [6.03, 8.05, 19.04], [5.35, 5.37, 19.04], [2.24, 5.37, 19.04], [1.56, 8.05, 19.04], [5.67, 1.41, 20.57], [1.92, 1.4, 20.57], [5.71, 6.67, 20.59], [1.88, 6.67, 20.58], [7.59, 2.7, 20.62], [3.8, 0.02, 20.59], [3.8, 7.56, 20.59], [7.59, 5.86, 20.57], [3.8, 3.16, 20.62], [7.59, 10.27, 20.63], [5.35, 5.34, 22.1], [6.03, 8.05, 22.15], [1.55, 8.06, 22.12], [2.23, 5.34, 22.11], [3.78, 9.22, 22.37], [7.59, 4.05, 22.63], [3.79, 4.08, 22.61], [0.0, 9.33, 22.47], [2.23, 2.71, 22.91], [1.62, 10.71, 22.88], [5.98, 10.7, 22.9], [5.37, 2.71, 22.91], [1.93, 6.64, 24.46], [5.63, 6.67, 24.44], [1.81, 1.28, 24.33], [5.8, 1.3, 24.31], [3.72, 8.26, 24.39], [7.57, 5.5, 24.33], [0.01, 2.2, 24.42], [3.81, 1.02, 24.73], [0.05, 8.59, 24.39], [3.79, 5.13, 24.36], [1.44, 0.04, 25.96], [6.16, 0.07, 25.98], [3.91, 9.8, 26.18], [7.59, 9.21, 26.3], [5.81, 8.06, 26.34], [1.52, 7.76, 26.58], [1.79, 0.34, 40.86], [5.59, 2.92, 40.86], [7.1, 4.86, 40.79], [3.3, 3.76, 40.79], [2.05, 2.28, 40.45], [5.85, 0.98, 40.45], [0.04, 1.89, 40.2], [3.83, 1.36, 40.19], [1.27, 3.82, 39.49], [5.06, 4.8, 39.49], [6.77, 3.59, 39.24], [2.98, 5.03, 39.24], [1.83, 1.27, 38.7], [5.62, 1.98, 38.7], [7.24, 5.46, 38.43], [3.44, 3.16, 38.43], [3.97, 0.45, 37.57], [0.18, 2.81, 37.57], [1.82, 4.68, 37.29], [5.61, 3.95, 37.3], [4.44, 2.33, 36.88], [0.64, 0.92, 36.89], [2.31, 2.02, 36.53], [6.1, 1.23, 36.53], [3.62, 3.93, 35.93], [7.42, 4.69, 35.92], [1.5, 3.6, 35.58], [5.3, 5.01, 35.58], [4.11, 1.24, 35.2], [0.31, 2.01, 35.2], [1.94, 5.49, 34.89], [5.72, 3.13, 34.9], [6.31, 0.45, 34.0], [2.52, 2.81, 34.0], [4.13, 4.7, 33.7], [0.34, 3.92, 33.7], [6.74, 2.33, 33.32], [2.94, 0.92, 33.32], [4.62, 2.0, 32.97], [0.82, 1.24, 32.97], [5.95, 3.93, 32.35], [2.14, 4.69, 32.34], [3.81, 3.6, 32.01], [0.04, 4.99, 31.99], [6.44, 1.35, 31.6], [2.63, 2.01, 31.63], [4.27, 5.46, 31.29], [0.49, 3.14, 31.25], [1.05, 0.54, 30.4], [4.82, 2.81, 30.45], [6.42, 4.68, 30.15], [2.62, 3.9, 30.13], [1.41, 2.35, 29.47], [5.21, 0.97, 29.66], [6.99, 2.07, 29.31], [3.15, 1.26, 29.37], [0.59, 4.07, 28.64], [4.39, 4.55, 28.66], [6.19, 3.65, 28.41], [2.39, 4.97, 28.41], [1.21, 0.89, 27.84], [4.92, 2.21, 28.06], [6.43, 5.56, 27.93], [2.61, 3.04, 27.9], [1.79, 5.7, 40.86], [5.59, 8.29, 40.86], [7.1, 10.23, 40.79], [3.3, 9.13, 40.79], [2.05, 7.65, 40.45], [5.85, 6.34, 40.45], [0.04, 7.26, 40.2], [3.83, 6.73, 40.19], [1.27, 9.19, 39.49], [5.06, 10.17, 39.49], [6.77, 8.96, 39.24], [2.98, 10.4, 39.24], [1.83, 6.64, 38.7], [5.62, 7.35, 38.7], [7.24, 0.09, 38.43], [3.44, 8.53, 38.43], [3.97, 5.82, 37.57], [0.18, 8.18, 37.57], [1.82, 10.05, 37.29], [5.61, 9.31, 37.3], [4.44, 7.7, 36.88], [0.64, 6.29, 36.89], [2.31, 7.39, 36.53], [6.1, 6.6, 36.53], [3.62, 9.3, 35.93], [7.42, 10.06, 35.92], [1.5, 8.97, 35.58], [5.3, 10.38, 35.58], [4.11, 6.61, 35.2], [0.31, 7.38, 35.2], [1.94, 0.12, 34.89], [5.72, 8.49, 34.9], [6.31, 5.81, 34.0], [2.52, 8.18, 34.0], [4.13, 10.07, 33.7], [0.34, 9.29, 33.7], [6.74, 7.7, 33.32], [2.94, 6.29, 33.32], [4.62, 7.37, 32.97], [0.82, 6.61, 32.97], [5.92, 9.3, 32.37], [2.12, 10.08, 32.39], [3.81, 8.96, 32.02], [0.01, 10.41, 32.0], [6.42, 6.58, 31.64], [2.64, 7.28, 31.61], [4.23, 0.16, 31.35], [0.43, 8.48, 31.37], [1.04, 5.78, 30.4], [4.84, 8.09, 30.44], [6.39, 10.19, 30.24], [2.59, 9.21, 30.3], [1.43, 7.64, 29.75], [5.23, 6.23, 29.58], [6.97, 7.35, 29.43], [3.2, 6.51, 29.37], [0.52, 9.39, 28.94], [4.33, 9.95, 28.94], [6.12, 9.01, 28.73], [2.31, 10.34, 28.75], [1.15, 6.44, 28.0], [5.0, 7.57, 28.01], [6.32, 0.19, 27.94], [2.52, 8.42, 28.08]], "relaxed_positions_A": [[5.9, 8.11, 7.14], [1.69, 8.11, 7.14], [3.79, 9.57, 7.35], [7.59, 9.23, 7.48], [1.48, 0.01, 7.7], [6.12, 0.01, 7.7], [1.92, 6.7, 9.11], [5.67, 6.7, 9.11], [1.8, 1.2, 9.3], [5.79, 1.2, 9.3], [3.79, 8.3, 9.16], [0.0, 5.51, 9.25], [0.0, 2.12, 9.23], [3.8, 0.72, 8.98], [0.0, 8.55, 9.29], [3.8, 5.18, 9.22], [1.58, 10.7, 10.8], [2.26, 2.7, 10.66], [5.34, 2.7, 10.66], [6.01, 10.7, 10.8], [7.59, 4.04, 10.96], [3.8, 9.26, 11.21], [7.59, 9.32, 11.19], [3.79, 4.1, 10.99], [6.01, 8.07, 11.47], [5.35, 5.36, 11.49], [2.24, 5.36, 11.49], [1.58, 8.07, 11.48], [5.69, 1.34, 13.01], [1.9, 1.34, 13.01], [5.69, 6.71, 13.01], [1.9, 6.71, 13.01], [7.59, 2.68, 13.01], [3.8, 10.74, 13.01], [3.8, 7.57, 13.01], [0.0, 5.85, 13.01], [3.8, 3.16, 13.01], [0.0, 10.26, 13.01], [5.35, 5.37, 14.57], [6.03, 8.05, 14.57], [1.56, 8.05, 14.57], [2.24, 5.37, 14.57], [3.8, 9.39, 14.91], [0.0, 4.03, 14.91], [3.8, 4.03, 14.91], [0.0, 9.39, 14.91], [2.24, 2.68, 15.25], [1.56, 10.74, 15.25], [6.03, 10.74, 15.25], [5.35, 2.68, 15.25], [1.9, 6.71, 16.81], [5.69, 6.71, 16.81], [1.9, 1.34, 16.81], [5.69, 1.34, 16.81], [3.8, 8.05, 16.81], [0.0, 5.37, 16.81], [0.0, 2.2, 16.81], [3.8, 0.48, 16.81], [0.0, 8.53, 16.81], [3.8, 4.89, 16.81], [1.56, 0.0, 18.36], [2.24, 2.68, 18.36], [5.35, 2.68, 18.36], [6.03, 0.0, 18.36], [0.0, 4.03, 18.7], [3.8, 9.39, 18.7], [0.0, 9.39, 18.7], [3.8, 4.03, 18.7], [6.03, 8.05, 19.04], [5.35, 5.37, 19.04], [2.24, 5.37, 19.04], [1.56, 8.05, 19.04], [5.67, 1.4, 20.59], [1.92, 1.41, 20.6], [5.71, 6.67, 20.59], [1.88, 6.67, 20.59], [7.59, 2.7, 20.62], [3.79, 0.02, 20.6], [3.79, 7.56, 20.59], [7.59, 5.86, 20.57], [3.8, 3.17, 20.62], [7.58, 10.27, 20.63], [5.34, 5.34, 22.11], [6.03, 8.05, 22.15], [1.54, 8.05, 22.12], [2.23, 5.34, 22.12], [3.77, 9.22, 22.37], [7.59, 4.04, 22.64], [3.79, 4.08, 22.62], [0.0, 9.33, 22.48], [2.22, 2.7, 22.89], [1.61, 10.71, 22.89], [5.99, 10.7, 22.91], [5.37, 2.7, 22.89], [1.92, 6.63, 24.47], [5.62, 6.67, 24.43], [1.81, 1.29, 24.33], [5.8, 1.31, 24.32], [3.7, 8.26, 24.4], [7.55, 5.5, 24.33], [0.01, 2.2, 24.42], [3.81, 1.02, 24.72], [0.05, 8.58, 24.39], [3.79, 5.11, 24.37], [1.42, 0.01, 25.93], [6.16, 0.06, 25.97], [3.9, 9.81, 26.16], [7.58, 9.19, 26.3], [5.79, 8.07, 26.33], [1.52, 7.76, 26.58], [1.82, 0.34, 40.89], [5.62, 2.93, 40.88], [7.12, 4.86, 40.82], [3.33, 3.77, 40.82], [2.08, 2.28, 40.47], [5.88, 0.98, 40.47], [0.07, 1.9, 40.22], [3.86, 1.37, 40.22], [1.3, 3.83, 39.52], [5.09, 4.81, 39.52], [6.8, 3.59, 39.27], [3.01, 5.04, 39.27], [1.85, 1.28, 38.73], [5.65, 1.98, 38.73], [7.27, 5.46, 38.46], [3.47, 3.17, 38.46], [4.0, 0.45, 37.6], [0.21, 2.81, 37.59], [1.85, 4.68, 37.32], [5.64, 3.95, 37.32], [4.47, 2.33, 36.91], [0.67, 0.93, 36.91], [2.34, 2.02, 36.56], [6.13, 1.24, 36.56], [3.65, 3.94, 35.95], [7.45, 4.7, 35.95], [1.53, 3.61, 35.6], [5.33, 5.02, 35.61], [4.14, 1.24, 35.22], [0.34, 2.02, 35.22], [1.97, 5.49, 34.92], [5.75, 3.13, 34.92], [6.33, 0.45, 34.03], [2.55, 2.81, 34.03], [4.16, 4.7, 33.73], [0.37, 3.92, 33.73], [6.77, 2.34, 33.35], [2.97, 0.93, 33.35], [4.65, 2.01, 33.0], [0.85, 1.25, 33.0], [5.98, 3.92, 32.37], [2.17, 4.7, 32.36], [3.84, 3.6, 32.03], [0.07, 5.0, 32.02], [6.47, 1.36, 31.63], [2.65, 2.01, 31.65], [4.29, 5.46, 31.3], [0.51, 3.14, 31.27], [1.06, 0.53, 30.43], [4.85, 2.81, 30.47], [6.43, 4.69, 30.16], [2.64, 3.88, 30.14], [1.43, 2.34, 29.45], [5.21, 0.97, 29.65], [6.99, 2.06, 29.32], [3.16, 1.26, 29.39], [0.59, 4.04, 28.66], [4.39, 4.58, 28.66], [6.19, 3.65, 28.43], [2.38, 4.96, 28.45], [1.19, 0.92, 27.86], [4.91, 2.24, 28.08], [6.45, 5.57, 27.96], [2.64, 3.04, 27.89], [1.82, 5.71, 40.89], [5.62, 8.29, 40.88], [7.12, 10.23, 40.82], [3.33, 9.14, 40.82], [2.08, 7.65, 40.47], [5.88, 6.35, 40.47], [0.07, 7.27, 40.22], [3.86, 6.74, 40.22], [1.3, 9.19, 39.52], [5.09, 10.18, 39.52], [6.8, 8.96, 39.27], [3.01, 10.41, 39.27], [1.85, 6.65, 38.73], [5.65, 7.35, 38.73], [7.27, 0.1, 38.46], [3.47, 8.54, 38.46], [4.0, 5.82, 37.6], [0.21, 8.18, 37.59], [1.85, 10.05, 37.32], [5.64, 9.32, 37.32], [4.47, 7.7, 36.91], [0.67, 6.3, 36.91], [2.34, 7.39, 36.56], [6.13, 6.61, 36.56], [3.65, 9.31, 35.95], [7.45, 10.07, 35.95], [1.53, 8.98, 35.6], [5.33, 10.38, 35.61], [4.14, 6.61, 35.22], [0.34, 7.38, 35.22], [1.97, 0.12, 34.92], [5.75, 8.5, 34.92], [6.33, 5.82, 34.03], [2.55, 8.18, 34.03], [4.16, 10.07, 33.73], [0.37, 9.29, 33.73], [6.77, 7.71, 33.35], [2.97, 6.3, 33.35], [4.65, 7.38, 33.0], [0.85, 6.62, 33.0], [5.95, 9.3, 32.4], [2.15, 10.09, 32.42], [3.82, 8.96, 32.04], [0.03, 10.41, 32.03], [6.45, 6.57, 31.66], [2.66, 7.28, 31.63], [4.25, 0.17, 31.38], [0.45, 8.48, 31.4], [1.07, 5.76, 30.41], [4.86, 8.1, 30.47], [6.4, 10.21, 30.28], [2.59, 9.21, 30.32], [1.43, 7.64, 29.76], [5.24, 6.24, 29.59], [6.99, 7.36, 29.47], [3.21, 6.53, 29.37], [0.52, 9.39, 28.96], [4.33, 9.95, 28.97], [6.12, 9.02, 28.76], [2.3, 10.35, 28.75], [1.14, 6.42, 28.02], [5.01, 7.58, 28.02], [6.32, 0.2, 27.95], [2.51, 8.42, 28.1]], "largest_force_eV_per_A": 0.023}, "notes_on_the_results": {"warnings": ["La₂Hf₂O₇'s bare levels, and so the dipole, are those of its partly filled plane, and may be far from a real surface's. So may the line-up, where the crystals hardly bond."]}, "run_times": ["structure search with the learned potential PET-MAD and D3 (238 atoms): 1,114 s on 16 vCPUs (AMD EPYC).", "r²SCAN+rVV10 potentials and edges of a bulk crystal in our DFT code (22 atoms): 9 s on 16 vCPUs (AMD EPYC).", "HSE06 band edges of a bulk crystal in our DFT code (22 atoms): 20 s on 60 vCPUs (AMD EPYC).", "r²SCAN+rVV10 relaxation of a slab in our DFT code, 7 runs (110 to 238 atoms): 134 to 1,453 s each on 16 vCPUs (AMD EPYC).", "r²SCAN+rVV10 single point of a slab in our DFT code, 3 runs (238 atoms): 402 to 464 s each on 60 vCPUs (AMD EPYC).", "r²SCAN+rVV10 single point of a slab in our DFT code, 4 runs (110 to 128 atoms): 152 to 328 s each on 16 vCPUs (AMD EPYC)."]}